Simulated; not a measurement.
{"formula": "K3WN3", "space_group": "Cmcm", "property": "effective masses", "method": {"name": "r²SCAN without spin–orbit coupling or phonons, as the bare bands' conductivity masses, averaged over each edge's carriers at 300 K", "program": "The DFT code and BoltzTraP2 26.3.1", "known_error": "We have no test on bands as narrow as its holes', whose masses depend strongly on the functional, and whose real carriers often hop as small polarons, while in our tests the electrons' masses of 12 semiconductors were 8% off HSE06's."}, "notes": ["A carrier's mass is the harmonic mean over directions.", "The distance to the next band is the least at one k-point, among the states within 0.1 eV of the edge.", "Spin–orbit coupling on its heavy atoms can change the masses markedly.", "Coordinates of k are in the reciprocal axes of the conventional cell.", "The remaining notes are on the crystal's structure and ground state.", "The gap in r²SCAN is typically 20 to 30% too narrow, by our tests."], "caution": "Some of these results are doubtful; see the notes after them.", "structure": {"cell": {"a": 12.137, "b": 7.096, "c": 6.458}, "sites": [["K", "4c", 0, 0.3618, 0.25], ["K", "8e", 0.2363, 0, 0], ["W", "4c", 0, 0.8493, 0.25], ["N", "4a", 0, 0, 0], ["N", "8g", 0.1229, 0.7021, 0.25]], "relaxed_in": "r²SCAN", "starting_structure": "a guess, made by putting other elements into another crystal's structure, and relaxing or resizing it with learned potentials"}, "values": {"electron_mass_mₑ": 0.55, "electron_masses_by_direction_mₑ": {"along c": 0.22, "along a": 2.3, "along b": 2.5}, "electron_density_of_states_mass_mₑ": 0.97, "effective_density_of_conduction_states_at_300_K_per_cm3": 2.4e+19, "conduction_bottom_at": "Γ", "distance_to_the_next_conduction_band_eV": 0.87, "hole_mass_mₑ": 4.9, "hole_masses_by_direction_mₑ": {"along c": 3.0, "along b": 6.1, "along a": 9.1}, "hole_density_of_states_mass_mₑ": 8.4, "effective_density_of_valence_states_at_300_K_per_cm3": 6.1e+20, "valence_top_at": "near k = (0, 0, 0.34)", "distance_to_the_next_valence_band_eV": 0.0}, "ground_state": {"method": "r²SCAN", "program": "dft", "energy_above_hull_meV_per_atom": 0, "magnetic_order": "none"}, "notes_on_the_results": {"notes": ["HSE06 puts the valence top at zone-boundary point k = (0.5, 0.5, 0), so the holes' masses may differ from these."]}, "run_times": {"this_property": ["r²SCAN single point with band energies, 2 runs (14 atoms, 36 k-points): 9 s (bands at 1 k-point) and 24 s (bands at 45 k-points) on 4 vCPUs.", "r²SCAN single point with band energies, 5 runs (14 atoms, 36 k-points): from 8 s (bands at 253 k-points) to 25 s (bands at 320 k-points) on 16 vCPUs, summing to 75 s.", "BoltzTraP2, band interpolation and Boltzmann transport (14 atoms, 5 bands, 765 irreducible k-points): 24 s on 4 vCPUs (AMD EPYC).", "Together these used 24 vCPU-minutes."]}}